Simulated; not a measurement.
{"property": "how strain changes a point defect's energies", "host": "crystalline InGaZnO4 with Ga and Zn ordered", "formula": "InGaZnO4", "defect": "Sn on a site of In paired with Zn on a site of Ga", "symbol": "Sn_In–Zn_Ga", "method": "Plane-wave PAW DFT, in a supercell of 168 sites with one k-point away from Γ, Gaussian smearing of 0.01 eV and no symmetry, at 0 K and without vibrations, dispersion or spin–orbit coupling. Each charge starts from its own lowest site, structure and spin, which a search of many sites, rebonded shapes and random moves had found in r²SCAN and HSE06, without strain and with an older build. HSE06 relaxed the atoms to 0.005 eV/Å without strain, and to 0.01 at each strain of the series. DD-r²SCAN, r²SCAN and HSEsol each moved the atoms again, without strain. Each method has its own lattice and elastic constants, and its cutoff's middle is 510 eV in HSE06, 570 eV in DD-r²SCAN, 570 eV in r²SCAN and 570 eV in HSEsol. DD-r²SCAN is a dielectric-dependent global hybrid on r²SCAN, whose 24.7% of exact exchange is the inverse of r²SCAN's optical permittivity. Each relaxed cell was searched for lower electronic states, with an open shell's net spin held. A strained one starts from the unstrained structure and magnetic order, so another form may come lower under strain. Dipoles come from the stress less the perfect supercell's, averaged over the defect's own symmetry. Charged formation energies have Kumagai and Oba's correction, with r²SCAN's static permittivity and its slope in the strain. Their dipoles take the band edge's own slope, in place of the program's estimated offset.", "known_error": "Against measurements, and as a share of their mean size, HSE06 missed the volumes of 12 dopants in Si, Ge, GaAs and diamond by 20% on average, the pressure shifts of 16 levels in Si, Ge, GaAs and InP by 19%, and the traceless dipoles of 6 defects in Si and diamond by 26%, with every clear sign right. Most of those levels' shifts are largely the band's own. No other host was checked, and so no oxide or nitride.", "definitions": "Strain and stress are positive in tension. The conventional cell's a lies along x and its b in the plane of x and y, and tensors are listed as xx, yy, zz, yz, xz and xy. The elastic dipole is minus the formation energy's slope in the strain, with the atoms' chemical potentials fixed. The relaxation volume is that energy's slope in the pressure, where 1 Å³ is 6.24 meV/GPa. It's the crystal's change of volume at a fixed number of sites. An atom's listed neighbours are only its nearest, and may leave out bonds that are over about a tenth longer. A charged defect's values depend on where its electrons go, and have the Fermi level tied to the valence band's top unless they name the conduction band. Where a strain splits either edge, dipoles and slopes take its mean, while the series takes the highest valence state and the lowest conduction one. Under biaxial strain the crystal is a film on the named plane with a free face, and under uniaxial stress a bar along the named direction with free sides, both by linear elasticity. The values hold only for the printed form and its copies under the host's symmetry. Any form on an unlike site or along an unlike bond wasn't strained, though it can lie close in energy and have slopes of the other sign.", "notes": ["All the methods share a supercell and k-point that needn't have the host's symmetry. Where an unpaired electron has nearly equal orbitals to choose from, that can pick one or turn the dipole.", "r²SCAN has no value for the charge +1, since its spin was shared out differently."], "host_crystal": {"space_group": "P2/m", "a_b_c_Å": {"HSE06": [5.751, 3.292, 8.862], "DD-r²SCAN": [5.718, 3.272, 8.774], "r²SCAN": [5.758, 3.296, 8.828], "HSEsol": [5.709, 3.269, 8.758]}, "β_in_HSE06_degrees": 103.1, "volume_per_atom_Å3": {"HSE06": 11.67, "DD-r²SCAN": 11.42, "r²SCAN": 11.65, "HSEsol": 11.37}, "bulk_modulus_GPa": {"HSE06": 171, "DD-r²SCAN": 189, "r²SCAN": 176, "HSEsol": 187}, "elastic_constants_in_HSE06_GPa": {"C11": 278, "C12": 146, "C13": 133, "C15": 8, "C22": 283, "C23": 132, "C25": -10, "C33": 206, "C35": 2, "C44": 73, "C46": -11, "C55": 71, "C66": 66}, "band_gap_eV": {"HSE06": 3.03, "DD-r²SCAN": 4.2, "r²SCAN": 1.79, "HSEsol": 3.04}, "gap_under_pressure_meV_per_GPa": {"HSE06": 23.1, "DD-r²SCAN": 23.0, "r²SCAN": 19.7, "HSEsol": 22.7}, "dipole_to_add_per_unit_charge_for_the_conduction_band_in_HSE06_eV": [6.1, 8.3, 1.0, 0.0, 0.0, 0.0]}, "states": [{"charge": 1, "net_spin_μB": 1, "structure_in_HSE06": {"point_group_within_0.04_Å": "m", "in_words": "One Sn has 6 O at 2.07 to 2.11 Å, and lies on a site of In, which in the perfect crystal has 6 neighbours at a mean 2.19 Å. One Zn has 4 O at 1.97 to 1.98 Å, and lies on a site of Ga, which in the perfect crystal has 5 neighbours at a mean 1.96 Å. The largest moments, in μB, are 0.75 on O.", "nearest_atoms_Å": ["Sn -0.98 0.00 1.50", "Zn 0.97 0.00 -1.49", "O -0.89 0.01 -2.11", "O 0.85 0.00 0.48", "O 1.89 -1.69 -1.94", "O 1.88 1.69 -1.94", "O -1.89 -1.54 0.44", "O -0.07 -1.58 2.48", "O -1.89 1.54 0.44", "O -0.07 1.58 2.48", "O -2.80 0.00 2.56", "O 0.90 0.00 -4.03"]}, "Bader_charges_and_volumes_in_HSE06": "Sn +2.55 e and 10.1 Å³; Zn +1.34 e and 10.1 Å³; the perfect host's Ga +1.99 e and 8.0 Å³; the perfect host's In +1.98 e and 11.6 Å³; the perfect host's O -1.33 e and 13.1 Å³; the perfect host's Zn +1.35 e and 9.8 Å³", "elastic_dipole_eV": {"HSE06": [2.2, 0.2, 7.5, 0.0, 1.2, 0.0], "DD-r²SCAN": [2.4, 0.4, 8.0, 0.0, 0.9, 0.0], "HSEsol": [2.0, 0.0, 6.8, 0.0, 1.3, 0.0]}, "relaxation_volume_Å3": {"HSE06": 4.2, "DD-r²SCAN": 4.0, "HSEsol": 3.2}, "relaxation_volume_with_the_Fermi_level_at_the_conduction_band_Å3": {"HSE06": 7.9, "DD-r²SCAN": 7.6, "HSEsol": 6.9}, "slopes_of_the_formation_energy": {"meV_per_%_of_biaxial_strain": {"(0 0 1)": {"HSE06": 71, "DD-r²SCAN": 71, "HSEsol": 62}}, "meV_per_%_of_strain_under_uniaxial_stress": {"[1 0 0]": {"HSE06": 13, "DD-r²SCAN": 11, "HSEsol": 10}}}}, {"charge": 0, "net_spin_μB": 0, "structure_in_HSE06": {"point_group_within_0.1_Å": "m", "in_words": "One Sn has 6 O at 2.08 to 2.13 Å, and lies on a site of In, which in the perfect crystal has 6 neighbours at a mean 2.19 Å. One Zn has 4 O at 1.97 to 2.08 Å and 1 O at 2.30 Å, and lies on a site of Ga, which in the perfect crystal has 5 neighbours at a mean 1.96 Å.", "nearest_atoms_Å": ["Sn -0.96 0.00 1.56", "Zn 0.96 0.00 -1.55", "O -0.98 0.00 -1.95", "O 1.91 -1.73 -1.79", "O 1.91 1.73 -1.78", "O -1.90 -1.56 0.55", "O 0.85 0.00 0.53", "O -0.06 -1.58 2.56", "O -1.89 1.55 0.55", "O -0.06 1.58 2.56", "O -2.79 0.00 2.65", "O 0.94 0.00 -3.85"]}, "Bader_charges_and_volumes_in_HSE06": "Sn +2.55 e and 10.1 Å³; Zn +1.36 e and 9.9 Å³", "elastic_dipole_eV": {"HSE06": [-0.1, 1.1, 2.9, 0.0, 0.5, 0.0], "DD-r²SCAN": [-0.2, 1.1, 2.5, 0.0, 0.5, 0.0], "r²SCAN": [-0.3, 0.9, 2.4, 0.0, 0.4, 0.0], "HSEsol": [-0.2, 1.0, 2.3, 0.0, 0.5, 0.0]}, "relaxation_volume_Å3": {"HSE06": 1.6, "DD-r²SCAN": 1.2, "r²SCAN": 1.2, "HSEsol": 1.1}, "slopes_of_the_formation_energy": {"meV_per_%_of_biaxial_strain": {"(0 0 1)": {"HSE06": 27, "DD-r²SCAN": 21, "r²SCAN": 23, "HSEsol": 20}}, "meV_per_%_of_strain_under_uniaxial_stress": {"[1 0 0]": {"HSE06": 18, "DD-r²SCAN": 16, "r²SCAN": 16, "HSEsol": 15}}}}], "levels": [{"transition": "(+1/0)", "above_the_valence_band_eV": {"HSE06": 0.4, "DD-r²SCAN": 0.97, "HSEsol": 0.29}, "growth_of_its_distance_from_the_valence_band_meV_per_GPa": {"HSE06": -16, "DD-r²SCAN": -17, "HSEsol": -13}, "growth_of_its_distance_from_the_conduction_band_meV_per_GPa": {"HSE06": 39, "DD-r²SCAN": 40, "HSEsol": 36}}], "agreement_of_the_methods": "Each of the defect's volumes and slopes has 3 to 4 methods. Of the 9 that aren't close to zero, they agree on every sign, and their range is a median 23% of the largest size. They agree on the order of the charges' volumes.", "series_in_HSE06": {"hydrostatic_pressure": {"volume_change_%": [-1.5, 0.0, 1.5], "pressure_GPa": [2.68, 0.0, -2.45], "band_gap_eV": [3.092, 3.032, 2.974], "charge_+1": {"change_in_formation_energy_meV": [65, 0, -68], "the_same_at_the_conduction_band_meV": [125, 0, -127], "mean_distance_from_Sn_to_its_6_nearest_O_Å": [2.077, 2.084, 2.091], "mean_distance_from_Zn_to_its_4_nearest_O_Å": [1.961, 1.972, 1.984]}, "charge_0": {"change_in_formation_energy_meV": [24, 0, -28], "mean_distance_from_Sn_to_its_6_nearest_O_Å": [2.08, 2.086, 2.093], "mean_distance_from_Zn_to_its_4_nearest_O_Å": [1.995, 2.008, 2.021]}, "(+1/0)_above_the_valence_band_eV": [0.355, 0.396, 0.436]}, "biaxial_strain_on_(0 0 1)": {"strain_%": [-2.0, -1.0, 0.0, 1.0, 2.0], "stress_GPa": [-5.47, -2.64, 0.0, 2.47, 4.77], "volume_change_per_unit_strain": 0.71, "band_gap_eV": [3.303, 3.166, 3.032, 2.904, 2.783], "rise_of_the_valence_top_beyond_its_mean_slope_meV": [0, 0, 0, -1, -5], "charge_+1": {"change_in_formation_energy_meV": [-106, -62, 0, 77, 162], "the_same_at_the_conduction_band_meV": [165, 71, 0, -52, -87], "mean_distance_from_Sn_to_its_6_nearest_O_Å": [2.069, 2.076, 2.084, 2.091, 2.099], "mean_distance_from_Zn_to_its_4_nearest_O_Å": [1.96, 1.966, 1.972, 1.979, 1.986]}, "charge_0": {"change_in_formation_energy_meV": [-28, -21, 0, 32, 71], "mean_distance_from_Sn_to_its_6_nearest_O_Å": [2.071, 2.078, 2.086, 2.094, 2.102], "mean_distance_from_Zn_to_its_4_nearest_O_Å": [1.988, 1.998, 2.008, 2.018, 2.028]}, "(+1/0)_above_the_valence_band_eV": [0.474, 0.438, 0.396, 0.351, 0.305]}, "uniaxial_stress_along_[1 0 0]": {"strain_%": [-1.0, 0.0, 1.0], "stress_GPa": [-1.73, 0.0, 1.7], "volume_change_per_unit_strain": 0.24, "band_gap_eV": [3.063, 3.032, 3.002], "charge_+1": {"change_in_formation_energy_meV": [-13, 0, 13], "the_same_at_the_conduction_band_meV": [18, 0, -17], "mean_distance_from_Sn_to_its_6_nearest_O_Å": [2.081, 2.084, 2.087], "mean_distance_from_Zn_to_its_4_nearest_O_Å": [1.971, 1.972, 1.974]}, "charge_0": {"change_in_formation_energy_meV": [-17, 0, 19], "mean_distance_from_Sn_to_its_6_nearest_O_Å": [2.083, 2.086, 2.09], "mean_distance_from_Zn_to_its_4_nearest_O_Å": [2.005, 2.008, 2.011]}, "(+1/0)_above_the_valence_band_eV": [0.392, 0.396, 0.402]}}, "run_times": ["HSE06 relaxation and search for lower states of the perfect supercell, in the DFT code (168 atoms): 39 s on one H100.", "HSE06 relaxation and search for lower states, in the DFT code, 2 runs (168 atoms): 29 to 36 s each on one H200.", "HSE06 relaxations and searches for lower states under strain of the perfect supercell, in the DFT code, 3 runs (168 atoms): 62 to 110 s each on one H200.", "HSE06 relaxations and searches for lower states under strain, in the DFT code, 2 runs (168 atoms): 212 to 227 s each on one H200.", "DD-r²SCAN relaxation and search for lower states of the perfect supercell, in the DFT code (168 atoms): 48 s on one H200.", "DD-r²SCAN relaxation and search for lower states, in the DFT code, 2 runs (168 atoms): 43 to 53 s each on one H200.", "r²SCAN relaxation and search for lower states of the perfect supercell, in the DFT code (168 atoms): 88 s on 16 vCPUs (AMD EPYC).", "r²SCAN relaxation and search for lower states, in the DFT code, 2 runs (168 atoms): 293 to 659 s each on 16 vCPUs (Intel Xeon).", "HSEsol relaxation and search for lower states of the perfect supercell, in the DFT code (168 atoms): 53 s on one H200.", "HSEsol relaxation and search for lower states, in the DFT code, 2 runs (168 atoms): 48 to 64 s each on one H200."]}